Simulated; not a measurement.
{"material": "P6₃/mmc La(0001) on C2/c Ba₂ZnO₃(001)", "family": "metals on semiconductors and insulators", "design": {"substrate": "Ba2ZnO3", "film": "La", "fit": 1}, "method": "One abrupt interface between two stoichiometric slabs in vacuum, at 0 K, with the film strained to the substrate. Indices are on the axes of each space group's standard setting. Each crystal was relaxed beforehand in r²SCAN+rVV10 in VASP. The learned potential PET-MAD ranked its faces and endings, and with D3 chose the arrangement, and but for magnetic metals and some other magnets set the film's thinning and inner displacements and each slab's far face, which DFT holds as they are. r²SCAN+rVV10 in our DFT code (PAW, 480 eV, dipole correction) relaxed up to 6 Å on each side of the interface, and the same atoms of each slab alone, for up to three pairs of endings. The values are those of the pair with the highest work of separation less the cost of its two cuts, which is the potential's less what the bare slabs gain in DFT. Band edges are those of the unstrained bulk crystals in HSE06, plus any spin–orbit shift from r²SCAN in VASP, lined up by the atoms' potentials in each slab's middle, and followed to the interface along any field there.", "check_against_measurements": {"summary": "The barriers were compared with published measurements on 249 pairs, whatever face was measured and with a pair's two barriers related by its measured gap, and were 0.45 eV off for electrons and 0.53 for holes (root mean square), with the largest misses on wide gaps. Their differences between two substrates under one metal beat predicting none, though for electrons only narrowly without the gaps of over 5 eV, but those between two metals on one substrate didn't: they were 0.44 eV off against 0.38, though 70% of those measured at 0.2 eV or more had the right sign. The works were compared with those of 62 pairs, mostly from liquid drops on ceramics or glass and then raised by 28% (the median by which the solid metals' calculated surface energies exceed their liquids' measured surface tensions), and were 0.76 J/m² too high on average, most of all on nitrides, SiC and diamond, and their differences were worse than predicting none (1.04 against 0.54 J/m²). The dipole is unchecked. Where two metals' barriers were calculated to differ by 0.65 eV or more, the measured difference was typically a third of that, so a ranking of metals is the calculation's, and may not hold in real contacts. The 25 electron barriers that were calculated at 0.6 eV or less, with 1.5 eV or more for holes, were 0.5 eV too low on average. About a fifth of the library was added after this comparison: most of its magnets, ordered alloys and semimetals, every crystal of over 24 atoms, and those with Pr, Nd or a noble gas. Eleven electron barriers with those metals, seven of them Cr's, were then 0.77 eV off, or 0.43 without Cr on BN, which was 2.2 eV too low. Three more were stopped unfinished.", "properties": {"electron barrier": {"bar": "missed, with an error in a change of substrate of 0.63 eV, against a bar of 0.40 and 1.31 for predicting no change", "least_change_taken_as_resolved": "0.65 eV"}, "hole barrier": {"bar": "missed, with an error in a change of substrate of 0.80 eV, against a bar of 0.40 and 1.71 for predicting no change", "least_change_taken_as_resolved": "0.8 eV"}}, "failed": {"a barrier's change between two metals on one substrate": "an error of 0.44 eV, against a bar of 0.40 and 0.38 for predicting no change", "work of separation": "an error in a change of 1.04 J/m², against a bar of 0.45 and 0.54 for predicting no change"}}, "known_limit": "Against measurements of liquid metals on crystals with a gap, this method's works of separation did worse than predicting no change. They are those of ideal, clean faces, and can be many times the measured ones, above all on diamond, SiC and nitrides. Our DFT code often warns that a k-mesh, which is shifted off Γ, lacks the crystal's symmetry. For 107 bulk crystals with that warning, the HSE06 gaps were within 0.1 eV of VASP's. Its effect on the slabs is untested.", "warnings": ["Nothing tests how far the two crystals would react in time, or whether this interface could be grown. Other faces, endings or oxygen contents can give very different values."], "caution": "Some of these results are doubtful; see the notes after them.", "substrate": {"formula": "Ba2ZnO3", "space_group": "C2/c", "lattice_lengths_A": [5.803, 11.328, 12.557], "face": "(001)", "cells_in_the_ending": 1, "outer_planes_before_relaxing": "O, Ba at 0.5 Å, BaO at 1.4 Å, Zn at 1.6 Å", "on_the_relaxed_bare_face": "each element's outermost atom lies at a depth of 0.0 Å for O, 0.3 Å for Ba and 1.3 Å for Zn", "hse06_gap_eV": 4.47, "r2scan_rvv10_gap_without_spin_orbit_coupling_eV": 3.44, "spin_orbit_coupling_included": true, "bare_ionisation_energy_eV": 5.2, "bare_electron_affinity_eV": 0.74}, "film": {"formula": "La", "space_group": "P6_3/mmc", "lattice_lengths_A": [3.75, 3.75, 11.956], "face": "(0001)", "cells_in_the_ending": 1, "outer_planes_before_relaxing": "La, La at 3.0 Å", "note": "The lattice lengths are the unstrained crystal's, and the bare levels the strained film's.", "bare_work_function_eV": 3.37}, "fit": "11 cells of La(0001) on 4 of Ba₂ZnO₃(001), with [1-100] along [1-10], in 131.5 Å² and 188 atoms; the film is strained by +1.8% and −3.6% in the plane and +1.2% along its normal", "values": {"electron_barrier_eV": 0.17, "hole_barrier_eV": 4.3, "work_of_separation_J_per_m2": 1.19, "shortest_distance_across_A": 2.4, "interface_dipole_eV": 2.47}, "standard_errors": {}, "definitions": {"electron_barrier_eV": "The substrate's conduction edge less the Fermi level.", "hole_barrier_eV": "The Fermi level less the substrate's valence edge.", "work_of_separation_J_per_m2": "The energy to part the interface into two relaxed slabs, with the film still strained.", "shortest_distance_across_A": "The shortest distance between an atom of the substrate and one of the film.", "interface_dipole_eV": "How far joining raises the film's levels against the substrate's, from where a common vacuum level puts them."}, "search": ["the learned potential PET-MAD, with D3's dispersion, relaxed 32 placings, and has a work of separation of 1.43 J/m² for this one", "Ba₂ZnO₃ ends, before relaxing and in one cell of its face, in O, Ba at 0.5 Å, BaO at 1.4 Å, Zn at 1.6 Å", "La ends, before relaxing and in one cell of its face, in La, La at 3.0 Å"], "other_endings": [], "bonding": "shortest distance across 2.40 Å (La–O, the film's atom first); contacts within 1.17 times their covalent radii and 0.7 Å of both atoms' shortest: La–O 9.1 per nm² at 2.40–2.77 Å, La–Zn 2.3 per nm² at 3.17–3.30 Å, La–Ba 2.3 per nm² at 3.57–3.63 Å", "structure": {"cell_A": [[-2.901, 5.664, 0.0], [-17.408, -11.328, 0.0], [0.0, 0.0, 43.2]], "symbols": "O Ba O Ba Zn O O Zn Ba O Ba O O Ba O Ba Zn O O Zn Ba O Ba O O Ba O Ba Zn O O Zn Ba O Ba O O Ba O Ba Zn O O Zn Ba O Ba O O Ba O Ba Zn O O Zn Ba O Ba O O Ba O Ba Zn O O Zn Ba O Ba O O Ba O Ba Zn O O Zn Ba O Ba O O Ba O Ba Zn O O Zn Ba O Ba O O Ba O Ba Zn O O Zn Ba O Ba O O Ba O Ba Zn O O Zn Ba O Ba O O Ba O Ba Zn O O Zn Ba O Ba O O Ba O Ba Zn O O Zn Ba O Ba O La La La La La La La La La La La La La La La La La La La La La La La La La La La La La La La La La La La La La La La La La La La La", "substrate_atoms": 144, "positions_from_the_learned_potential_A": [[-8.0, -1.31, 7.31], [-11.33, -1.38, 7.62], [-11.59, -3.72, 8.47], [-8.38, -3.34, 8.68], [-11.25, -5.64, 8.64], [-9.6, -5.71, 9.76], [-9.64, -1.09, 9.8], [-13.8, -5.68, 10.88], [-10.92, -3.36, 11.07], [-7.75, -3.75, 11.28], [-8.01, -1.18, 11.99], [-11.07, -1.12, 12.52], [-10.76, -4.55, 13.39], [-13.81, -4.49, 13.9], [-8.3, -1.94, 14.62], [-10.9, -2.33, 14.87], [-8.01, -0.02, 15.0], [-6.37, -0.03, 16.09], [-12.17, -4.59, 16.09], [-10.54, -0.02, 17.18], [-7.64, -2.33, 17.31], [-10.24, -1.94, 17.56], [-10.54, -4.49, 18.28], [-13.59, -4.55, 18.79], [-7.48, -1.12, 19.65], [-10.55, -1.2, 20.09], [-10.86, -3.76, 20.97], [-7.63, -3.36, 21.06], [-10.56, -5.7, 21.28], [-8.97, -5.67, 22.42], [-8.94, -1.13, 22.34], [-13.01, -5.67, 23.38], [-10.19, -3.33, 23.5], [-12.78, -3.81, 23.97], [-7.25, -1.23, 24.43], [-10.42, -1.02, 25.04], [-2.2, -1.31, 7.31], [-5.53, -1.38, 7.62], [-5.79, -3.72, 8.47], [-5.47, 2.32, 8.68], [-8.35, 0.02, 8.64], [-6.7, -0.05, 9.76], [-3.84, -1.09, 9.8], [-10.9, -0.02, 10.88], [-8.02, 2.31, 11.07], [-4.85, 1.92, 11.28], [-2.21, -1.18, 11.99], [-5.27, -1.12, 12.52], [-7.86, 1.12, 13.39], [-8.0, -4.49, 13.9], [-5.4, 3.73, 14.62], [-5.1, -2.33, 14.87], [-2.21, -0.02, 15.0], [-0.57, -0.03, 16.09], [-9.27, 1.08, 16.09], [-4.73, -0.02, 17.18], [-4.74, 3.34, 17.31], [-4.44, -1.94, 17.56], [-7.64, 1.18, 18.28], [-7.79, -4.55, 18.79], [-4.58, 4.55, 19.65], [-4.73, -1.2, 20.1], [-7.94, 1.92, 20.99], [-4.75, 2.3, 21.07], [-7.65, -0.01, 21.26], [-6.03, 0.02, 22.39], [-3.1, -1.15, 22.37], [-10.18, 0.02, 23.36], [-7.27, 2.29, 23.57], [-7.03, -3.76, 23.9], [-4.32, 4.44, 24.49], [-4.5, -1.04, 25.06], [-16.7, -6.97, 7.31], [-2.62, 4.28, 7.62], [-2.89, 1.95, 8.47], [-17.08, -9.01, 8.68], [-2.55, 0.02, 8.64], [-0.9, -0.05, 9.76], [-18.35, -6.76, 9.8], [-5.1, -0.02, 10.88], [-2.22, 2.31, 11.07], [-16.45, -9.41, 11.28], [-16.72, -6.85, 11.99], [-2.36, 4.55, 12.52], [-2.06, 1.12, 13.39], [-5.1, 1.18, 13.9], [-17.01, -7.6, 14.62], [-2.2, 3.34, 14.87], [-16.72, -5.69, 15.0], [-15.08, -5.7, 16.09], [-3.47, 1.08, 16.09], [-19.24, -5.69, 17.18], [-16.35, -7.99, 17.31], [-18.95, -7.6, 17.56], [-1.84, 1.18, 18.28], [-4.89, 1.12, 18.79], [-16.18, -6.78, 19.65], [-19.24, -6.88, 20.09], [-2.15, 1.9, 20.98], [-16.31, -9.04, 21.07], [-1.83, -0.03, 21.28], [-0.21, 0.03, 22.41], [-17.61, -6.85, 22.35], [-4.34, 0.02, 23.38], [-1.48, 2.31, 23.49], [-4.1, 1.89, 23.93], [-15.91, -6.97, 24.48], [-18.9, -6.73, 25.07], [-10.9, -6.97, 7.31], [-14.23, -7.05, 7.62], [-14.49, -9.38, 8.47], [-14.18, -3.34, 8.68], [-17.06, -5.64, 8.64], [-15.4, -5.71, 9.76], [-12.54, -6.76, 9.8], [-19.61, -5.68, 10.88], [-16.72, -3.36, 11.07], [-13.55, -3.75, 11.28], [-10.91, -6.85, 11.99], [-13.97, -6.78, 12.52], [-16.56, -4.55, 13.39], [-16.71, -10.15, 13.9], [-14.11, -1.94, 14.62], [-13.8, -7.99, 14.87], [-10.91, -5.69, 15.0], [-9.27, -5.7, 16.09], [-17.98, -4.59, 16.09], [-13.44, -5.69, 17.18], [-13.45, -2.33, 17.31], [-13.15, -7.6, 17.56], [-16.35, -4.49, 18.28], [-16.49, -10.21, 18.79], [-13.28, -1.12, 19.65], [-13.43, -6.87, 20.1], [-16.61, -3.77, 20.98], [-13.44, -3.36, 21.06], [-16.34, -5.7, 21.28], [-14.72, -5.69, 22.43], [-11.82, -6.85, 22.35], [-18.81, -5.66, 23.38], [-15.91, -3.38, 23.54], [-15.6, -9.48, 23.94], [-13.05, -1.25, 24.57], [-12.97, -6.74, 25.12], [-10.27, -3.08, 35.89], [-11.23, -1.19, 33.12], [-9.42, -1.56, 30.16], [-10.13, -2.08, 27.21], [-6.84, -1.53, 35.89], [-7.8, 0.35, 33.12], [-5.49, -0.1, 30.14], [-7.45, -0.01, 27.89], [-10.0, 0.53, 35.89], [-8.07, -3.25, 33.12], [-6.59, -3.53, 29.83], [-7.35, -4.52, 26.3], [-3.41, 0.01, 35.89], [-4.38, 1.9, 33.12], [-2.59, 1.68, 30.07], [-4.31, 1.13, 26.37], [-6.57, 2.07, 35.89], [-4.64, -1.71, 33.12], [-5.71, 3.22, 30.2], [-4.42, -2.19, 27.16], [-17.39, -9.77, 35.89], [-18.36, -7.88, 33.12], [-16.54, -8.4, 30.0], [-18.78, -8.03, 27.14], [-3.15, 3.62, 35.89], [-1.21, -0.16, 33.12], [-19.33, -6.11, 30.04], [-1.47, -0.47, 28.25], [-13.96, -8.23, 35.89], [-14.93, -6.34, 33.12], [-13.08, -6.16, 30.02], [-15.77, -6.15, 28.16], [-17.12, -6.17, 35.89], [-18.09, -4.28, 33.12], [-16.4, -4.13, 30.3], [-18.71, -4.64, 26.39], [-10.53, -6.68, 35.89], [-11.5, -4.79, 33.12], [-9.91, -5.31, 29.1], [-12.9, -4.69, 26.35], [-13.7, -4.62, 35.89], [-14.66, -2.74, 33.12], [-12.92, -2.82, 29.79], [-12.91, -8.03, 27.29]], "relaxed_positions_A": [[-8.0, -1.31, 7.31], [-11.33, -1.38, 7.62], [-11.59, -3.72, 8.47], [-8.38, -3.34, 8.68], [-11.25, -5.64, 8.64], [-9.6, -5.71, 9.76], [-9.64, -1.09, 9.8], [-13.8, -5.68, 10.88], [-10.92, -3.36, 11.07], [-7.75, -3.75, 11.28], [-8.01, -1.18, 11.99], [-11.07, -1.12, 12.52], [-10.76, -4.55, 13.39], [-13.81, -4.49, 13.9], [-8.3, -1.94, 14.62], [-10.9, -2.33, 14.87], [-8.01, -0.02, 15.0], [-6.37, -0.03, 16.09], [-12.17, -4.59, 16.09], [-10.54, -0.02, 17.18], [-7.64, -2.33, 17.31], [-10.24, -1.94, 17.56], [-10.54, -4.49, 18.28], [-13.59, -4.55, 18.79], [-7.48, -1.12, 19.65], [-10.53, -1.18, 20.16], [-10.85, -3.75, 20.9], [-7.62, -3.35, 21.13], [-10.53, -5.66, 21.29], [-8.89, -5.61, 22.33], [-8.9, -1.08, 22.36], [-13.0, -5.64, 23.45], [-10.18, -3.31, 23.54], [-12.72, -3.78, 23.97], [-7.24, -1.15, 24.52], [-10.44, -1.08, 25.04], [-2.2, -1.31, 7.31], [-5.53, -1.38, 7.62], [-5.79, -3.72, 8.47], [-5.47, 2.32, 8.68], [-8.35, 0.02, 8.64], [-6.7, -0.05, 9.76], [-3.84, -1.09, 9.8], [-10.9, -0.02, 10.88], [-8.02, 2.31, 11.07], [-4.85, 1.92, 11.28], [-2.21, -1.18, 11.99], [-5.27, -1.12, 12.52], [-7.86, 1.12, 13.39], [-8.0, -4.49, 13.9], [-5.4, 3.73, 14.62], [-5.1, -2.33, 14.87], [-2.21, -0.02, 15.0], [-0.57, -0.03, 16.09], [-9.27, 1.08, 16.09], [-4.73, -0.02, 17.18], [-4.74, 3.34, 17.31], [-4.44, -1.94, 17.56], [-7.64, 1.18, 18.28], [-7.79, -4.55, 18.79], [-4.58, 4.55, 19.65], [-4.73, -1.18, 20.15], [-7.94, 1.92, 20.9], [-4.73, 2.32, 21.12], [-7.64, 0.01, 21.27], [-5.99, 0.06, 22.33], [-3.09, -1.07, 22.33], [-10.18, 0.01, 23.42], [-7.28, 2.36, 23.54], [-6.98, -3.77, 23.92], [-4.36, 4.49, 24.48], [-4.49, -1.09, 25.0], [-16.7, -6.97, 7.31], [-2.62, 4.28, 7.62], [-2.89, 1.95, 8.47], [-17.08, -9.01, 8.68], [-2.55, 0.02, 8.64], [-0.9, -0.05, 9.76], [-18.35, -6.76, 9.8], [-5.1, -0.02, 10.88], [-2.22, 2.31, 11.07], [-16.45, -9.41, 11.28], [-16.72, -6.85, 11.99], [-2.36, 4.55, 12.52], [-2.06, 1.12, 13.39], [-5.1, 1.18, 13.9], [-17.01, -7.6, 14.62], [-2.2, 3.34, 14.87], [-16.72, -5.69, 15.0], [-15.08, -5.7, 16.09], [-3.47, 1.08, 16.09], [-19.24, -5.69, 17.18], [-16.35, -7.99, 17.31], [-18.95, -7.6, 17.56], [-1.84, 1.18, 18.28], [-4.89, 1.12, 18.79], [-16.18, -6.78, 19.65], [-19.22, -6.85, 20.15], [-2.13, 1.93, 20.89], [-16.3, -9.01, 21.13], [-1.82, 0.02, 21.26], [-0.16, 0.09, 22.32], [-17.58, -6.77, 22.34], [-4.35, 0.05, 23.41], [-1.51, 2.35, 23.53], [-4.06, 1.93, 23.85], [-15.94, -6.89, 24.48], [-18.97, -6.72, 25.03], [-10.9, -6.97, 7.31], [-14.23, -7.05, 7.62], [-14.49, -9.38, 8.47], [-14.18, -3.34, 8.68], [-17.06, -5.64, 8.64], [-15.4, -5.71, 9.76], [-12.54, -6.76, 9.8], [-19.61, -5.68, 10.88], [-16.72, -3.36, 11.07], [-13.55, -3.75, 11.28], [-10.91, -6.85, 11.99], [-13.97, -6.78, 12.52], [-16.56, -4.55, 13.39], [-16.71, -10.15, 13.9], [-14.11, -1.94, 14.62], [-13.8, -7.99, 14.87], [-10.91, -5.69, 15.0], [-9.27, -5.7, 16.09], [-17.98, -4.59, 16.09], [-13.44, -5.69, 17.18], [-13.45, -2.33, 17.31], [-13.15, -7.6, 17.56], [-16.35, -4.49, 18.28], [-16.49, -10.21, 18.79], [-13.28, -1.12, 19.65], [-13.41, -6.84, 20.16], [-16.6, -3.74, 20.91], [-13.42, -3.34, 21.14], [-16.31, -5.65, 21.27], [-14.66, -5.62, 22.37], [-11.77, -6.78, 22.39], [-18.83, -5.63, 23.4], [-15.92, -3.32, 23.59], [-15.58, -9.45, 23.92], [-13.08, -1.23, 24.72], [-13.04, -6.71, 25.15], [-10.37, -3.15, 36.03], [-11.34, -1.26, 33.25], [-9.43, -1.6, 30.34], [-10.0, -2.09, 27.21], [-6.94, -1.6, 36.03], [-7.91, 0.28, 33.25], [-5.62, -0.03, 30.42], [-7.42, -0.03, 27.92], [-10.11, 0.46, 36.03], [-8.18, -3.32, 33.25], [-6.46, -3.56, 30.06], [-7.33, -4.45, 26.35], [-3.52, -0.06, 36.03], [-4.48, 1.83, 33.25], [-2.48, 1.68, 30.28], [-4.29, 1.23, 26.5], [-6.68, 2.0, 36.03], [-4.75, -1.78, 33.25], [-5.65, 3.38, 30.4], [-4.32, -2.13, 27.15], [-17.5, -9.84, 36.03], [-18.46, -7.96, 33.25], [-16.41, -8.3, 30.21], [-18.84, -8.01, 27.08], [-3.25, 3.54, 36.03], [-1.32, -0.23, 33.25], [-19.35, -6.08, 30.31], [-1.56, -0.46, 28.03], [-14.07, -8.3, 36.03], [-15.03, -6.41, 33.25], [-13.0, -6.46, 30.25], [-15.94, -6.19, 27.97], [-17.23, -6.24, 36.03], [-18.2, -4.35, 33.25], [-16.14, -4.33, 30.43], [-18.77, -4.55, 26.43], [-10.64, -6.75, 36.03], [-11.6, -4.87, 33.25], [-9.88, -5.31, 29.35], [-12.96, -4.68, 26.5], [-13.8, -4.69, 36.03], [-14.77, -2.81, 33.25], [-12.72, -2.9, 29.91], [-12.98, -8.11, 27.33]], "largest_force_eV_per_A": 0.066}, "notes_on_the_results": {"warnings": ["The slab of Ba₂ZnO₃ carries a field, by which its levels are put 0.26 eV lower at the interface than in its middle. The values are less sure for that.", "The joined cell has rearranged, moving an atom of La in La by 1.7 Å, and another search could end elsewhere.", "In the joined cell, through much of the slab of La, some distances between neighbours have changed by about 0.5 Å beyond any strain, so it may no longer have the structure that is named."]}, "run_times": ["structure search with the learned potential PET-MAD and D3 (188 atoms): 325 s on 16 vCPUs (Intel Xeon).", "r²SCAN+rVV10 potentials and edges of a bulk crystal in our DFT code (24 atoms): 14 s on 16 vCPUs (AMD EPYC).", "HSE06 band edges of a bulk crystal in our DFT code (24 atoms): 9 s on 60 vCPUs (AMD EPYC).", "r²SCAN+rVV10 relaxation of a slab in our DFT code, 2 runs (144 to 188 atoms): 347 to 3,561 s each on 16 vCPUs (Intel Xeon).", "r²SCAN+rVV10 single point of a slab in our DFT code (188 atoms): 421 s on 60 vCPUs (Intel Xeon).", "r²SCAN+rVV10 single point of a slab in our DFT code (144 atoms): 210 s on 16 vCPUs (Intel Xeon).", "r²SCAN+rVV10 relaxation of a slab in our DFT code (44 atoms): 1,322 s on 16 vCPUs (Intel Xeon).", "r²SCAN+rVV10 single point of a slab in our DFT code (44 atoms): 330 s on 16 vCPUs (Intel Xeon)."]}